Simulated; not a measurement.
{"subject": "A substitution in water: the Si–O bond of Si(OH)₃–OH, attacked in water by water, helped by H₃PO₄, with 3 further water molecules", "context": "The molecule can be a dissolved product of etching. The etchant is met in hot phosphoric acid. Clusters and etchants are crossed systematically, so this needn't be a workable etch, and one step's rate isn't a film's etch rate.", "cluster_smiles": "O[Si:1](O)(O)[OH:2]", "etchant_smiles": "[OH2:3].OP(O)(O)=O", "numbered_atoms": "1 is the centre, 2 leaves it, and 3 or an atom like it attacks. Protons on N, O, S and halogens are free to move, so the names are of the starting forms.", "total_charge": 0, "method": {"search": "A learned potential (OrbMol-v2), with a correction for the solvent that we fitted to DFT, searched at random for the complexes, intermediates and saddles, with protons passing directly or by way of the other molecules. It kept only paths on which the named etchant breaks the named bond, though a water may bind the centre too, and which leave the cluster's other bonds whole. So an attack by another of the molecules, on another bond or on a capping group may be faster. Most of that search ran on a quicker network that we taught to copy the potential, which then refined the lowest. All structures are closed shells, so no path by way of radicals, or of the solid's own electrons and holes, was searched.", "structures_and_vibrations": "B3LYP-D4 in PySCF, in a C-PCM continuum of water with SMD's radii (but at least 2 Å for metals), then converged the lowest candidates, followed each saddle downhill to both its ends by relaxations in short steps, and gave the vibrations, by differences of its forces. Its basis is def2-SVP on H to F, and def2-TZVP on heavier atoms without the main groups' f functions, with diffuse functions on N, chalcogens and halogens. Every structure, vibration and energy here is from DFT or beyond. ", "energies": "Final energies are single points by PySCF, in the def2-TZVPD basis with density fitting, in SMD's continuum of water at 25 °C, with SMD18's radii for Br and I and at least 2 Å for each metal. Elements past Kr have def2's scalar-relativistic core potentials, and there is no other relativity, no spin–orbit coupling and no counterpoise correction. The second continuum is C-PCM, with 1.2 times the van der Waals radii (1.32 Å for H, and at least 2.4 Å for metals) and no surface tensions. The values in a vacuum are on the same structures. There most ions with two or more negative charges don't bind their last electrons, which only the basis holds in.", "charges_and_bond_orders": "Charges, Wiberg's bond orders (both in intrinsic atomic orbitals) and frontier levels are ωB97M-V's in SMD. Atoms are numbered by their lines in that point's own structure, and angles are in degrees.", "free_energies": "A free energy adds to each method's energy the zero-point and thermal terms of a rigid rotor and harmonic oscillator, with Grimme's free-rotor entropy for soft modes, at 1 mol/L. Each state is the lowest arrangement that was found for it, with no symmetry number or entropy of conformers, so values are for one bond. Changes of conformer and of hydrogen bonds, the moves of protons away from an intermediate's centre or within the reactants' and products' complexes, and a metal's uptake of water are all taken to be fast.", "barriers_and_rates": "The barrier is the largest rise in free energy along the path, from the separate reactants, their complex, or any intermediate that is reached before that rise's top. B3LYP-D4, with estimated thermal terms, judges which minima off the path are so reached. But where such a minimum seemed deep enough to raise the barrier, and its way in lay within about 30 kJ/mol of that top, ωB97M-V at 25 °C settles it for all methods. Every method's barrier is along the path that is lowest by ωB97M-V, which needn't be its own lowest. Rates are Eyring's, with no tunnelling or recrossing. The continuum is that of pure water at 25 °C at every temperature, which is a rough stand-in for a hot or concentrated bath, and its own entropy is counted in the energy. Bringing molecules together costs a gas's entropy here, so a barrier from the separate reactants probably grows too fast with temperature, by roughly 15 kJ/mol in 100 K, and these rates give no reliable activation energy."}, "known_errors": "These calculations missed their check against measurements, in every method. On 31 measured rates of molecules in water, ωB97M-V's barriers are 13 kJ/mol (17%) off on average, which is over a hundredfold in rate. It orders 49 of 53 clearly different pairs of molecules' rates rightly, but its differences are about as far off as the measured ones are large. Against 19 etch rates of Si, Ge and their compounds, each taken as one site's barrier, it's 27 kJ/mol (30%) off, and orders only 16 of 21 clear pairs rightly, so it doesn't predict selectivities. Its 22 activation energies are 30 kJ/mol (51%) too low on average. No molecule tested an oxidation, fluoride's attack on Si, or any bond of Si or Ge but Si–O, and nothing tested HfO₂, ZrO₂, a low-k film or any III–V compound but AlN. For Si–O bonds, ωB97M-V's barriers are 13 kJ/mol (19%) too high on average for four methylsiloxanes with H₃O⁺ and OH⁻, but 30 (30%) too low against six etch rates of silica. Water's own path also runs in such a bath, so a barrier above water's doesn't mean that this etchant slows the step. In our own tests, three new searches in place of the one, with an earlier and less thorough way of following them up, moved 102 barriers by 4 kJ/mol (6%) on average, 13 of them by over 10, and by at most 26. Converging and vibrating the structures again in a triple-zeta basis on every atom moved 21 smaller cases' barriers by 1.2 kJ/mol (1.4%) on average, and by at most 4. The forces leave out the grid's response. Adding it, on a finer grid, moved 34 structures' free energies by 0.3 kJ/mol on average (0.4% of a typical barrier), and by at most 3.", "separate_reactants": {"about": "The zero of every level is the cluster alone at 1 mol/L, and the etchant together with its waters at 1 mol/L, each in the continuum.", "cluster": {"centre": "Si2", "centre's_charge": 1.97, "centre's_neighbours": [{"atoms": "Si2–O5", "group": "OH, which leaves", "length_ang": 1.635, "bond_order": 0.75, "charge": -0.92, "hydrogen_bonds_accepted": 0}, {"atoms": "Si2–O1", "group": "OH", "length_ang": 1.635, "bond_order": 0.75, "charge": -0.92, "hydrogen_bonds_accepted": 0, "angle_from_the_leaving_atom": 114}, {"atoms": "Si2–O3", "group": "OH", "length_ang": 1.635, "bond_order": 0.75, "charge": -0.92, "hydrogen_bonds_accepted": 0, "angle_from_the_leaving_atom": 101}, {"atoms": "Si2–O4", "group": "OH", "length_ang": 1.635, "bond_order": 0.75, "charge": -0.92, "hydrogen_bonds_accepted": 0, "angle_from_the_leaving_atom": 114}], "highest_filled_eV": -11.397, "lowest_empty_eV": 0.559}, "etchant_with_its_waters": {"molecules": "H₃PO₄ + 4 H₂O", "highest_filled_eV": -11.133}}, "mechanism": "associative: the centre takes a new group, and the bond breaks afterwards", "lowest_path_found": [{"point": "the reactants' complex", "molecules": "SiH₄O₄ + H₃PO₄ + 4 H₂O", "free_energy_at_25_C_kJ_per_mol": {"ωB97M-V": 13.7, "PBE0-D3(BJ)": 6.1, "r²SCAN-D4": 4.5, "LC-ωPBE-D3(BJ)": 14.6, "ωB97M-V in C-PCM": 15.2}, "energy_without_thermal_terms_by_ωB97M-V_kJ_per_mol": -52.0, "centre": "Si2", "centre's_charge": 1.95, "centre's_neighbours": [{"atoms": "Si2–O5", "group": "OH, which leaves", "length_ang": 1.64, "bond_order": 0.74, "charge": -0.93, "hydrogen_bonds_accepted": 0}, {"atoms": "Si2–O1", "group": "OH", "length_ang": 1.631, "bond_order": 0.76, "charge": -0.92, "hydrogen_bonds_accepted": 0, "angle_from_the_leaving_atom": 108}, {"atoms": "Si2–O3", "group": "OH", "length_ang": 1.646, "bond_order": 0.72, "charge": -0.91, "hydrogen_bonds_accepted": 1, "angle_from_the_leaving_atom": 110}, {"atoms": "Si2–O4", "group": "OH", "length_ang": 1.629, "bond_order": 0.77, "charge": -0.94, "hydrogen_bonds_accepted": 0, "angle_from_the_leaving_atom": 113}]}, {"point": "saddle 1", "what": "Between the two ends of its descents, Si2–O13 forms, H18 moves from O14 to O5 and H28 moves from O7 to O14.", "unstable_mode_per_cm": "536i", "that_mode_mostly_changes": ["O14–H18", "O5–H18"], "free_energy_at_25_C_kJ_per_mol": {"ωB97M-V": 77.7, "PBE0-D3(BJ)": 72.7, "r²SCAN-D4": 64.1, "LC-ωPBE-D3(BJ)": 75.2, "ωB97M-V in C-PCM": 94.0}, "energy_without_thermal_terms_by_ωB97M-V_kJ_per_mol": 6.3, "note": "By ωB97M-V, with the thermal terms, it lies under a neighbouring minimum, and so is no barrier from that side.", "centre": "Si2", "centre's_charge": 1.89, "centre's_neighbours": [{"atoms": "Si2–O5", "group": "OH₂, which leaves", "length_ang": 1.779, "bond_order": 0.51, "charge": -0.77, "hydrogen_bonds_accepted": 0}, {"atoms": "Si2–O1", "group": "OH", "length_ang": 1.666, "bond_order": 0.69, "charge": -0.88, "hydrogen_bonds_accepted": 1, "angle_from_the_leaving_atom": 89}, {"atoms": "Si2–O3", "group": "OH", "length_ang": 1.647, "bond_order": 0.76, "charge": -0.9, "hydrogen_bonds_accepted": 0, "angle_from_the_leaving_atom": 91}, {"atoms": "Si2–O4", "group": "OH", "length_ang": 1.656, "bond_order": 0.72, "charge": -0.9, "hydrogen_bonds_accepted": 1, "angle_from_the_leaving_atom": 97}, {"atoms": "Si2–O13", "group": "OH₂", "length_ang": 1.96, "bond_order": 0.37, "charge": -0.71, "hydrogen_bonds_accepted": 0, "angle_from_the_leaving_atom": 175}], "other_changing_bonds": [{"atoms": "O5–H18", "length_ang": 1.195, "bond_order": 0.43}, {"atoms": "O7–H28", "length_ang": 1.559, "bond_order": 0.17}, {"atoms": "O14–H18", "length_ang": 1.22, "bond_order": 0.41}]}, {"point": "intermediate 1", "what": "an adduct", "molecules": "SiH₇O₅⁺ + H₂PO₄⁻ + 3 H₂O", "free_energy_at_25_C_kJ_per_mol": {"ωB97M-V": 78.7, "PBE0-D3(BJ)": 75.7, "r²SCAN-D4": 68.1, "LC-ωPBE-D3(BJ)": 77.4, "ωB97M-V in C-PCM": 94.2}, "energy_without_thermal_terms_by_ωB97M-V_kJ_per_mol": 0.3, "centre": "Si2", "centre's_charge": 1.9, "centre's_neighbours": [{"atoms": "Si2–O5", "group": "OH₂, which leaves", "length_ang": 1.857, "bond_order": 0.44, "charge": -0.71, "hydrogen_bonds_accepted": 0}, {"atoms": "Si2–O1", "group": "OH", "length_ang": 1.663, "bond_order": 0.69, "charge": -0.88, "hydrogen_bonds_accepted": 1, "angle_from_the_leaving_atom": 87}, {"atoms": "Si2–O3", "group": "OH", "length_ang": 1.645, "bond_order": 0.76, "charge": -0.9, "hydrogen_bonds_accepted": 0, "angle_from_the_leaving_atom": 92}, {"atoms": "Si2–O4", "group": "OH", "length_ang": 1.65, "bond_order": 0.73, "charge": -0.9, "hydrogen_bonds_accepted": 1, "angle_from_the_leaving_atom": 94}, {"atoms": "Si2–O13", "group": "OH₂", "length_ang": 1.869, "bond_order": 0.42, "charge": -0.7, "hydrogen_bonds_accepted": 0, "angle_from_the_leaving_atom": 175}]}, {"point": "saddle 2", "what": "Between the two ends of its descents, H27 moves from O1 to O13.", "unstable_mode_per_cm": "526i", "that_mode_mostly_changes": ["O13–H27", "O1–H27"], "free_energy_at_25_C_kJ_per_mol": {"ωB97M-V": 76.3, "PBE0-D3(BJ)": 70.6, "r²SCAN-D4": 62.3, "LC-ωPBE-D3(BJ)": 72.9, "ωB97M-V in C-PCM": 92.1}, "energy_without_thermal_terms_by_ωB97M-V_kJ_per_mol": 3.8, "note": "By ωB97M-V, with the thermal terms, it lies under a neighbouring minimum, and so is no barrier from that side.", "centre": "Si2", "centre's_charge": 1.89, "centre's_neighbours": [{"atoms": "Si2–O5", "group": "OH₂, which leaves", "length_ang": 1.911, "bond_order": 0.39, "charge": -0.7, "hydrogen_bonds_accepted": 0}, {"atoms": "Si2–O1", "group": "OH₂", "length_ang": 1.798, "bond_order": 0.5, "charge": -0.77, "hydrogen_bonds_accepted": 0, "angle_from_the_leaving_atom": 175}, {"atoms": "Si2–O3", "group": "OH", "length_ang": 1.657, "bond_order": 0.72, "charge": -0.9, "hydrogen_bonds_accepted": 1, "angle_from_the_leaving_atom": 89}, {"atoms": "Si2–O4", "group": "OH", "length_ang": 1.651, "bond_order": 0.75, "charge": -0.91, "hydrogen_bonds_accepted": 0, "angle_from_the_leaving_atom": 85}, {"atoms": "Si2–O12", "group": "OH", "length_ang": 1.668, "bond_order": 0.69, "charge": -0.88, "hydrogen_bonds_accepted": 1, "angle_from_the_leaving_atom": 88}], "other_changing_bonds": [{"atoms": "O1–H27", "length_ang": 1.199, "bond_order": 0.42}, {"atoms": "O13–H27", "length_ang": 1.215, "bond_order": 0.41}]}, {"point": "intermediate 2", "what": "an adduct", "molecules": "SiH₆O₅ + H₃PO₄ + 3 H₂O", "free_energy_at_25_C_kJ_per_mol": {"ωB97M-V": 66.8, "PBE0-D3(BJ)": 65.9, "r²SCAN-D4": 61.4, "LC-ωPBE-D3(BJ)": 68.2, "ωB97M-V in C-PCM": 69.7}, "energy_without_thermal_terms_by_ωB97M-V_kJ_per_mol": -7.4, "centre": "Si2", "centre's_charge": 1.89, "centre's_neighbours": [{"atoms": "Si2–O5", "group": "OH₂, which leaves", "length_ang": 2.011, "bond_order": 0.33, "charge": -0.7, "hydrogen_bonds_accepted": 0}, {"atoms": "Si2–O1", "group": "OH", "length_ang": 1.717, "bond_order": 0.62, "charge": -0.89, "hydrogen_bonds_accepted": 1, "angle_from_the_leaving_atom": 177}, {"atoms": "Si2–O3", "group": "OH", "length_ang": 1.684, "bond_order": 0.66, "charge": -0.87, "hydrogen_bonds_accepted": 1, "angle_from_the_leaving_atom": 85}, {"atoms": "Si2–O4", "group": "OH", "length_ang": 1.658, "bond_order": 0.74, "charge": -0.91, "hydrogen_bonds_accepted": 0, "angle_from_the_leaving_atom": 82}, {"atoms": "Si2–O12", "group": "OH", "length_ang": 1.661, "bond_order": 0.7, "charge": -0.88, "hydrogen_bonds_accepted": 1, "angle_from_the_leaving_atom": 86}]}, {"point": "saddle 3", "what": "Between the two ends of its descents, Si2–O5 breaks.", "unstable_mode_per_cm": "128i", "that_mode_mostly_changes": ["Si2–O5"], "free_energy_at_25_C_kJ_per_mol": {"ωB97M-V": 66.4, "PBE0-D3(BJ)": 66.9, "r²SCAN-D4": 61.6, "LC-ωPBE-D3(BJ)": 69.2, "ωB97M-V in C-PCM": 70.8}, "energy_without_thermal_terms_by_ωB97M-V_kJ_per_mol": -4.2, "note": "By ωB97M-V, with the thermal terms, it lies under a neighbouring minimum, and so is no barrier from that side.", "centre": "Si2", "centre's_charge": 1.9, "centre's_neighbours": [{"atoms": "Si2–O5", "group": "OH₂, which leaves", "length_ang": 2.201, "bond_order": 0.24, "charge": -0.73, "hydrogen_bonds_accepted": 0}, {"atoms": "Si2–O1", "group": "OH", "length_ang": 1.695, "bond_order": 0.65, "charge": -0.89, "hydrogen_bonds_accepted": 1, "angle_from_the_leaving_atom": 175}, {"atoms": "Si2–O3", "group": "OH", "length_ang": 1.658, "bond_order": 0.71, "charge": -0.89, "hydrogen_bonds_accepted": 1, "angle_from_the_leaving_atom": 83}, {"atoms": "Si2–O4", "group": "OH", "length_ang": 1.649, "bond_order": 0.75, "charge": -0.9, "hydrogen_bonds_accepted": 0, "angle_from_the_leaving_atom": 79}, {"atoms": "Si2–O12", "group": "OH", "length_ang": 1.665, "bond_order": 0.69, "charge": -0.87, "hydrogen_bonds_accepted": 1, "angle_from_the_leaving_atom": 81}]}, {"point": "the products' complex", "molecules": "SiH₄O₄ + H₃PO₄ + 4 H₂O", "free_energy_at_25_C_kJ_per_mol": {"ωB97M-V": 17.2, "PBE0-D3(BJ)": 12.0, "r²SCAN-D4": 10.6}, "energy_without_thermal_terms_by_ωB97M-V_kJ_per_mol": -52.1, "centre": "Si2", "centre's_charge": 1.95, "centre's_neighbours": [{"atoms": "Si2–O5", "group": "OH₂, which leaves", "length_ang": 5.925, "bond_order": 0, "charge": -0.78, "hydrogen_bonds_accepted": 1}, {"atoms": "Si2–O1", "group": "OH", "length_ang": 1.629, "bond_order": 0.77, "charge": -0.94, "hydrogen_bonds_accepted": 0}, {"atoms": "Si2–O3", "group": "OH", "length_ang": 1.625, "bond_order": 0.77, "charge": -0.94, "hydrogen_bonds_accepted": 0}, {"atoms": "Si2–O4", "group": "OH", "length_ang": 1.636, "bond_order": 0.75, "charge": -0.92, "hydrogen_bonds_accepted": 0}, {"atoms": "Si2–O13", "group": "OH", "length_ang": 1.652, "bond_order": 0.7, "charge": -0.89, "hydrogen_bonds_accepted": 1}]}], "barrier": {"at_25_C_kJ_per_mol": {"ωB97M-V": 78.7, "PBE0-D3(BJ)": 75.7, "r²SCAN-D4": 68.1, "LC-ωPBE-D3(BJ)": 77.4, "ωB97M-V in C-PCM": 94.2}, "range_over_the_methods_kJ_per_mol": 26.1, "that_range_as_percent_of_ωB97M-V's_barrier": 33, "by_ωB97M-V_it_runs": "from the separate reactants to intermediate 1", "its_parts_by_ωB97M-V_kJ_per_mol": {"energy_in_a_vacuum": 27.4, "the_continuum": -27.1, "zero_point_energy": 18.8, "thermal_enthalpy": -5.3, "minus_T_times_entropy": 64.8}, "the_same_rise_by_the_structures'_B3LYP-D4_kJ_per_mol": 75.3}, "rates": [{"celsius": 25, "barrier_by_ωB97M-V_kJ_per_mol": 78.7, "log10_of_the_rate_per_second_with_1_mol_per_L_of_etchant": {"ωB97M-V": -1.0, "PBE0-D3(BJ)": -0.5, "r²SCAN-D4": 0.9, "LC-ωPBE-D3(BJ)": -0.8, "ωB97M-V in C-PCM": -3.7}, "log10_of_the_dilute_rate_constant_from_the_separate_reactants_by_ωB97M-V_L_per_mol_s": -1.0}, {"celsius": 80, "barrier_by_ωB97M-V_kJ_per_mol": 90.7, "log10_of_the_rate_per_second_with_1_mol_per_L_of_etchant": {"ωB97M-V": -0.6, "PBE0-D3(BJ)": -0.1, "r²SCAN-D4": 1.0, "LC-ωPBE-D3(BJ)": -0.4, "ωB97M-V in C-PCM": -2.9}}, {"celsius": 160, "barrier_by_ωB97M-V_kJ_per_mol": 108.3, "log10_of_the_rate_per_second_with_1_mol_per_L_of_etchant": {"ωB97M-V": -0.1, "PBE0-D3(BJ)": 0.3, "r²SCAN-D4": 1.2, "LC-ωPBE-D3(BJ)": 0.1, "ωB97M-V in C-PCM": -2.1}}], "another_path": {"mechanism": "associative: the centre takes a new group, and the bond breaks afterwards", "points": ["the reactants' complex", "saddle 1", "intermediate 1", {"point": "saddle 4", "what": "Between the two ends of its descents, Si2–O5 breaks, H26 moves from O13 to O7 and H27 moves from O1 to O13.", "unstable_mode_per_cm": "500i", "that_mode_mostly_changes": ["O13–H27", "O1–H27"], "free_energy_at_25_C_kJ_per_mol": {"ωB97M-V": 75.9, "PBE0-D3(BJ)": 70.4, "r²SCAN-D4": 62.1, "LC-ωPBE-D3(BJ)": 72.6, "ωB97M-V in C-PCM": 92.4}, "energy_without_thermal_terms_by_ωB97M-V_kJ_per_mol": 5.1, "note": "By ωB97M-V, with the thermal terms, it lies under a neighbouring minimum, and so is no barrier from that side.", "centre": "Si2", "centre's_charge": 1.89, "centre's_neighbours": [{"atoms": "Si2–O5", "group": "OH₂, which leaves", "length_ang": 1.959, "bond_order": 0.37, "charge": -0.71, "hydrogen_bonds_accepted": 0}, {"atoms": "Si2–O1", "group": "OH₂", "length_ang": 1.778, "bond_order": 0.51, "charge": -0.77, "hydrogen_bonds_accepted": 0, "angle_from_the_leaving_atom": 175}, {"atoms": "Si2–O3", "group": "OH", "length_ang": 1.656, "bond_order": 0.72, "charge": -0.9, "hydrogen_bonds_accepted": 1, "angle_from_the_leaving_atom": 87}, {"atoms": "Si2–O4", "group": "OH", "length_ang": 1.647, "bond_order": 0.76, "charge": -0.9, "hydrogen_bonds_accepted": 0, "angle_from_the_leaving_atom": 89}, {"atoms": "Si2–O12", "group": "OH", "length_ang": 1.666, "bond_order": 0.69, "charge": -0.88, "hydrogen_bonds_accepted": 1, "angle_from_the_leaving_atom": 87}], "other_changing_bonds": [{"atoms": "O1–H27", "length_ang": 1.191, "bond_order": 0.43}, {"atoms": "O7–H26", "length_ang": 1.556, "bond_order": 0.17}, {"atoms": "O13–H26", "length_ang": 1.02, "bond_order": 0.67}, {"atoms": "O13–H27", "length_ang": 1.22, "bond_order": 0.4}]}, "the products' complex"], "barrier_at_25_C_kJ_per_mol": {"ωB97M-V": 78.7, "PBE0-D3(BJ)": 75.7, "r²SCAN-D4": 68.1, "LC-ωPBE-D3(BJ)": 77.4, "ωB97M-V in C-PCM": 94.2}}, "a_third_path": {"mechanism": "associative: the centre takes a new group, and the bond breaks afterwards", "points": ["the reactants' complex", {"point": "saddle 5", "what": "Between the two ends of its descents, Si2–O12 forms.", "unstable_mode_per_cm": "154i", "that_mode_mostly_changes": ["Si2–O12"], "free_energy_at_25_C_kJ_per_mol": {"ωB97M-V": 65.1, "PBE0-D3(BJ)": 68.6, "r²SCAN-D4": 63.4, "LC-ωPBE-D3(BJ)": 70.6, "ωB97M-V in C-PCM": 72.1}, "energy_without_thermal_terms_by_ωB97M-V_kJ_per_mol": -6.0, "centre": "Si2", "centre's_charge": 1.92, "centre's_neighbours": [{"atoms": "Si2–O5", "group": "OH, which leaves", "length_ang": 1.662, "bond_order": 0.7, "charge": -0.88, "hydrogen_bonds_accepted": 1}, {"atoms": "Si2–O1", "group": "OH", "length_ang": 1.643, "bond_order": 0.76, "charge": -0.91, "hydrogen_bonds_accepted": 0, "angle_from_the_leaving_atom": 118}, {"atoms": "Si2–O3", "group": "OH", "length_ang": 1.675, "bond_order": 0.66, "charge": -0.85, "hydrogen_bonds_accepted": 2, "angle_from_the_leaving_atom": 113}, {"atoms": "Si2–O4", "group": "OH", "length_ang": 1.673, "bond_order": 0.69, "charge": -0.94, "hydrogen_bonds_accepted": 0, "angle_from_the_leaving_atom": 102}, {"atoms": "Si2–O12", "group": "OH₂", "length_ang": 2.267, "bond_order": 0.22, "charge": -0.74, "hydrogen_bonds_accepted": 0, "angle_from_the_leaving_atom": 81}]}, {"point": "intermediate 3", "what": "an adduct", "molecules": "SiH₆O₅ + H₃PO₄ + 3 H₂O", "free_energy_at_25_C_kJ_per_mol": {"ωB97M-V": 60.5, "PBE0-D3(BJ)": 59.0, "r²SCAN-D4": 54.9, "LC-ωPBE-D3(BJ)": 59.6, "ωB97M-V in C-PCM": 63.8}, "energy_without_thermal_terms_by_ωB97M-V_kJ_per_mol": -9.0, "centre": "Si2", "centre's_charge": 1.88, "centre's_neighbours": [{"atoms": "Si2–O5", "group": "OH, which leaves", "length_ang": 1.735, "bond_order": 0.58, "charge": -0.87, "hydrogen_bonds_accepted": 1}, {"atoms": "Si2–O1", "group": "OH", "length_ang": 1.681, "bond_order": 0.67, "charge": -0.86, "hydrogen_bonds_accepted": 1, "angle_from_the_leaving_atom": 89}, {"atoms": "Si2–O3", "group": "OH", "length_ang": 1.68, "bond_order": 0.67, "charge": -0.89, "hydrogen_bonds_accepted": 1, "angle_from_the_leaving_atom": 96}, {"atoms": "Si2–O4", "group": "OH", "length_ang": 1.656, "bond_order": 0.74, "charge": -0.91, "hydrogen_bonds_accepted": 0, "angle_from_the_leaving_atom": 93}, {"atoms": "Si2–O14", "group": "OH₂", "length_ang": 1.93, "bond_order": 0.39, "charge": -0.72, "hydrogen_bonds_accepted": 0, "angle_from_the_leaving_atom": 178}]}, {"point": "saddle 6", "what": "Between the two ends of its descents, H18 moves from O14 to O5.", "unstable_mode_per_cm": "548i", "that_mode_mostly_changes": ["O14–H18", "O5–H18"], "free_energy_at_25_C_kJ_per_mol": {"ωB97M-V": 77.3, "PBE0-D3(BJ)": 71.9, "r²SCAN-D4": 63.5, "LC-ωPBE-D3(BJ)": 74.4, "ωB97M-V in C-PCM": 93.6}, "energy_without_thermal_terms_by_ωB97M-V_kJ_per_mol": 6.1, "note": "By ωB97M-V, with the thermal terms, it lies under a neighbouring minimum, and so is no barrier from that side.", "centre": "Si2", "centre's_charge": 1.89, "centre's_neighbours": [{"atoms": "Si2–O5", "group": "OH₂, which leaves", "length_ang": 1.79, "bond_order": 0.5, "charge": -0.77, "hydrogen_bonds_accepted": 0}, {"atoms": "Si2–O1", "group": "OH", "length_ang": 1.674, "bond_order": 0.68, "charge": -0.88, "hydrogen_bonds_accepted": 1, "angle_from_the_leaving_atom": 91}, {"atoms": "Si2–O3", "group": "OH", "length_ang": 1.649, "bond_order": 0.75, "charge": -0.91, "hydrogen_bonds_accepted": 0, "angle_from_the_leaving_atom": 91}, {"atoms": "Si2–O4", "group": "OH", "length_ang": 1.654, "bond_order": 0.72, "charge": -0.9, "hydrogen_bonds_accepted": 1, "angle_from_the_leaving_atom": 97}, {"atoms": "Si2–O13", "group": "OH₂", "length_ang": 1.92, "bond_order": 0.39, "charge": -0.7, "hydrogen_bonds_accepted": 0, "angle_from_the_leaving_atom": 177}], "other_changing_bonds": [{"atoms": "O5–H18", "length_ang": 1.197, "bond_order": 0.43}, {"atoms": "O14–H18", "length_ang": 1.216, "bond_order": 0.41}]}, "intermediate 1", "saddle 4", "the products' complex"], "barrier_at_25_C_kJ_per_mol": {"ωB97M-V": 78.7, "PBE0-D3(BJ)": 75.7, "r²SCAN-D4": 68.1, "LC-ωPBE-D3(BJ)": 77.4, "ωB97M-V in C-PCM": 94.2}}, "other_saddles_or_held_points": {"about": "These are the structures' own B3LYP-D4 energies, with no thermal terms, above the reactants' complex. None is on the paths above.", "list": [{"between": ["intermediate 2", "an adduct"], "is_a_saddle": true, "energy_kJ_per_mol": 69.8, "changing_bonds_ang": ["O–H 1.25", "O–H 1.17"]}, {"between": ["intermediate 3", "an adduct"], "is_a_saddle": true, "energy_kJ_per_mol": 70.1, "changing_bonds_ang": ["O–H 1.22", "O–H 1.20"]}, {"between": ["the reactants' complex", "an adduct"], "is_a_saddle": true, "energy_kJ_per_mol": 76.0, "changing_bonds_ang": ["Si–O 1.82", "O–H 1.13", "O–H 1.39", "O–H 1.30", "O–H 1.08"]}, {"between": ["the products' complex", "intermediate 3"], "is_a_saddle": true, "energy_kJ_per_mol": 76.9, "changing_bonds_ang": ["Si–O 1.82", "O–H 1.35", "O–H 1.09", "O–H 1.44", "O–H 1.36", "O–H 1.10", "O–H 1.05"]}]}, "starts_in_the_search": 9493, "series": ["Si–OH, with OH or OSiH₃ on the centre, in which what changes is the number of OSiH₃ groups on the centre", "Si–OH, with OH or F on the centre, in which what changes is the number of F groups on the centre", "Si(OH)₃ bound to a precursor's leftover group, in which what changes is the group that leaves", "Si–OH, with OH or CH₃ on the centre, in which what changes is the number of CH₃ groups on the centre", "Si(OH)₃–OH with each etchant"], "structures_ang": {"the separate cluster": ["O -0.570 -1.533 0.011", "Si 0.000 -0.001 0.001", "O -1.111 1.107 -0.460", "O 1.263 -0.134 -1.029", "O 0.416 0.558 1.480", "H -1.345 -1.737 0.555", "H -1.536 1.007 -1.324", "H 1.793 0.654 -1.218", "H 1.091 0.079 1.984"], "the reactants' complex": ["O 1.476 -2.154 -3.392", "Si 0.960 -1.481 -1.998", "O 1.719 -0.039 -1.762", "O 1.367 -2.550 -0.838", "O -0.658 -1.245 -2.122", "O -1.356 -1.399 1.957", "O 0.891 1.144 0.533", "P -0.527 1.611 0.400", "O -1.078 2.349 1.659", "O -0.755 2.638 -0.745", "O -1.497 0.400 0.073", "O 1.318 -1.351 1.601", "O -1.628 0.787 3.620", "O 0.544 2.195 -2.909", "H 1.165 -1.787 -4.233", "H 1.547 0.409 -0.892", "H 1.413 -2.208 0.090", "H -1.076 -0.667 -1.453", "H -1.810 -2.252 1.881", "H 1.194 2.888 -3.105", "H 1.279 -0.397 1.347", "H -1.306 1.756 2.467", "H -0.224 2.485 -1.614", "H -2.527 0.918 3.959", "H 2.018 -1.435 2.265", "H -1.639 -0.090 3.169", "H -0.383 -1.583 1.941", "H -1.497 -0.342 0.768", "H 1.072 1.398 -2.668"], "saddle 1": ["O -0.110 1.466 1.129", "Si -1.161 1.228 -0.141", "O -2.298 2.330 -0.592", "O -1.152 -0.280 -0.825", "O 0.036 1.955 -1.237", "O -1.500 -1.384 2.660", "O 2.235 -1.191 -0.701", "P 1.803 -1.677 0.671", "O 1.816 -0.433 1.684", "O 0.253 -2.114 0.586", "O 2.564 -2.788 1.300", "O 0.521 -0.937 -2.803", "O -2.426 0.521 1.179", "O 2.370 1.346 -1.125", "H -0.484 1.464 2.023", "H -3.167 2.305 -0.168", "H -0.615 -0.419 -1.653", "H 1.194 1.663 -1.205", "H -0.796 -1.770 2.095", "H -1.041 -1.045 3.445", "H -0.237 2.090 -2.158", "H 1.204 0.304 1.438", "H -0.309 -1.502 0.034", "H 0.267 -1.787 -3.194", "H 1.192 -1.157 -2.110", "H -3.272 0.199 0.824", "H -2.075 -0.224 1.787", "H 2.386 0.339 -0.961", "H 2.802 1.500 -1.981"], "intermediate 1": ["O 0.096 1.343 1.213", "Si -1.177 1.219 0.150", "O -2.356 2.356 0.000", "O -1.271 -0.185 -0.713", "O -0.092 2.072 -1.093", "O -1.363 -1.689 2.567", "O 2.056 -1.250 -1.099", "P 1.752 -1.864 0.251", "O 1.929 -0.737 1.382", "O 0.182 -2.239 0.299", "O 2.523 -3.061 0.682", "O 0.148 -0.620 -2.914", "O -2.213 0.470 1.513", "O 2.295 1.380 -1.282", "H -0.125 1.306 2.156", "H -2.207 3.084 -0.621", "H -0.831 -0.243 -1.608", "H 0.931 1.795 -1.155", "H -0.717 -2.038 1.913", "H -0.846 -1.500 3.367", "H -0.424 2.153 -2.003", "H 1.359 0.061 1.257", "H -0.405 -1.546 -0.110", "H -0.175 -1.400 -3.390", "H 0.883 -0.950 -2.335", "H -3.169 0.396 1.349", "H -1.891 -0.410 1.951", "H 2.823 1.715 -0.541", "H 2.284 0.383 -1.183"], "saddle 2": ["O 0.945 -2.029 0.408", "Si -0.456 -1.499 -0.587", "O 0.363 -0.313 -1.405", "O -0.679 -2.973 -1.296", "O -2.042 -0.991 -1.524", "O 2.872 0.410 -0.858", "O 1.601 1.723 1.177", "P 0.248 2.377 0.965", "O -0.158 2.207 -0.586", "O -0.856 1.534 1.767", "O 0.089 3.809 1.331", "O -1.220 -1.032 0.820", "O 1.760 -0.631 2.199", "O -2.756 1.480 -1.363", "H 1.722 -2.362 -0.070", "H 1.340 -0.218 -1.237", "H -0.076 -3.681 -1.026", "H -2.103 -1.279 -2.450", "H -2.337 -0.011 -1.480", "H 2.518 0.957 -0.114", "H 1.179 -0.704 2.974", "H 0.053 1.308 -0.961", "H -1.957 1.937 -1.021", "H -0.919 0.583 1.501", "H -2.185 -0.953 0.779", "H 1.686 0.330 1.862", "H 1.337 -1.345 1.312", "H 3.464 -0.233 -0.438", "H -3.435 1.602 -0.680"], "intermediate 2": ["O 0.693 -1.976 1.546", "Si -0.105 -1.678 0.056", "O 1.261 -0.985 -0.643", "O -0.549 -3.235 -0.298", "O -0.959 -1.344 -1.734", "O -1.216 1.206 -2.437", "O 2.217 2.062 1.379", "P 0.915 2.403 0.579", "O 1.007 1.653 -0.820", "O -0.296 1.772 1.363", "O 0.762 3.856 0.371", "O -1.197 -0.580 0.656", "O 2.397 -0.181 2.596", "O -3.261 0.486 -0.699", "H 0.142 -2.315 2.267", "H 2.072 -1.109 -0.124", "H -0.216 -3.892 0.332", "H -1.003 -0.409 -2.088", "H -0.625 -1.907 -2.450", "H -1.165 1.489 -3.363", "H 2.276 1.142 1.838", "H 1.175 0.662 -0.787", "H -2.705 0.938 -1.369", "H -0.610 0.842 1.119", "H -1.987 -0.279 0.129", "H 3.286 -0.557 2.503", "H 1.778 -0.864 2.220", "H -0.444 1.603 -1.980", "H -3.646 1.197 -0.164"], "saddle 3": ["O 0.884 -2.153 0.640", "Si -0.387 -1.644 -0.360", "O 0.358 -0.471 -1.266", "O -0.791 -3.051 -1.119", "O -2.166 -1.017 -1.496", "O 2.926 0.110 -0.806", "O 1.624 1.658 1.237", "P 0.211 2.284 0.967", "O -0.097 2.037 -0.569", "O -0.830 1.436 1.800", "O 0.110 3.720 1.287", "O -1.299 -1.060 0.905", "O 1.791 -0.485 2.552", "O -2.777 1.597 -1.380", "H 1.666 -2.525 0.206", "H 1.346 -0.391 -1.153", "H -0.273 -3.822 -0.843", "H -2.150 -1.316 -2.418", "H -2.380 -0.042 -1.521", "H 3.341 0.582 -1.544", "H 1.191 -0.514 3.313", "H 0.064 1.098 -0.897", "H -3.011 2.013 -2.223", "H -0.966 0.487 1.516", "H -2.248 -0.968 0.734", "H 1.668 0.799 1.829", "H 1.441 -1.155 1.906", "H 2.669 0.807 -0.169", "H -1.916 1.989 -1.130"], "the products' complex": ["O -2.741 -0.859 0.163", "Si -1.559 -1.731 0.868", "O -0.934 -1.086 2.221", "O -2.188 -3.143 1.405", "O 2.829 1.954 2.375", "O -0.438 -1.027 -2.745", "O 3.053 1.500 -0.420", "P 1.857 0.687 -0.739", "O 1.912 -0.678 0.043", "O 1.734 0.400 -2.276", "O 0.477 1.368 -0.373", "O -1.934 0.950 -1.682", "O -0.335 -1.980 -0.214", "O 0.190 1.416 2.200", "H -2.511 -0.160 -0.500", "H -0.515 -0.192 2.213", "H -2.624 -3.724 0.765", "H 0.295 1.444 0.625", "H -1.139 -0.342 -2.634", "H 3.371 1.304 2.848", "H 3.043 1.822 1.424", "H 1.073 -1.234 -0.012", "H 0.940 -0.165 -2.544", "H -2.460 1.705 -1.986", "H -1.116 1.314 -1.280", "H -0.478 -1.791 -1.177", "H -0.610 -1.484 -3.583", "H -0.334 2.129 2.597", "H 1.144 1.605 2.421"], "saddle 4": ["O 0.971 -2.025 0.433", "Si -0.414 -1.520 -0.561", "O 0.376 -0.332 -1.402", "O -0.546 -3.032 -1.200", "O -2.035 -1.008 -1.535", "O 2.889 0.429 -0.944", "O 1.673 1.731 1.129", "P 0.297 2.357 0.980", "O -0.178 2.173 -0.549", "O -0.752 1.495 1.835", "O 0.127 3.786 1.352", "O -1.203 -1.035 0.823", "O 1.912 -0.617 2.149", "O -2.829 1.414 -1.101", "H 1.677 -2.525 -0.006", "H 1.358 -0.229 -1.262", "H -1.264 -3.220 -1.821", "H -2.012 -1.128 -2.500", "H -2.373 -0.056 -1.376", "H 2.553 0.975 -0.191", "H 1.382 -0.691 2.960", "H 0.045 1.282 -0.937", "H -2.001 1.872 -0.836", "H -0.839 0.551 1.550", "H -2.163 -0.922 0.774", "H 1.811 0.341 1.815", "H 1.431 -1.339 1.291", "H 3.515 -0.193 -0.544", "H -3.409 1.465 -0.325"], "saddle 5": ["O 0.012 -3.030 -1.002", "Si 0.564 -1.513 -1.304", "O 1.654 -0.784 -0.263", "O 1.644 -1.857 -2.534", "O -0.474 -0.435 -2.029", "O -3.381 -0.639 -0.190", "O 1.477 1.855 2.604", "P 0.813 2.431 1.307", "O 1.614 1.904 0.048", "O -0.595 1.716 1.265", "O 0.780 3.907 1.310", "O -0.765 -1.065 0.477", "O 1.742 -0.721 2.534", "O -1.895 1.621 -0.954", "H -0.613 -3.133 -0.270", "H 2.579 -0.932 -0.523", "H 1.405 -2.564 -3.149", "H -0.263 -0.269 -2.962", "H -3.176 0.280 -0.461", "H -3.965 -0.553 0.578", "H 1.599 0.841 2.624", "H 1.617 0.914 -0.072", "H -1.117 1.799 0.392", "H -0.564 -0.216 0.914", "H -1.728 -0.998 0.251", "H 2.625 -1.017 2.807", "H 1.704 -0.880 1.564", "H -1.941 2.396 -1.535", "H -1.352 0.942 -1.429"], "intermediate 3": ["O -0.345 1.108 0.205", "Si 0.223 0.440 -1.230", "O 0.808 -1.132 -1.130", "O -0.001 1.171 -2.700", "O 1.751 1.219 -0.965", "O -2.229 -1.921 0.563", "O 1.150 1.859 2.211", "P 2.352 0.882 2.515", "O 1.757 -0.484 3.035", "O 3.053 0.583 1.140", "O 3.259 1.452 3.533", "O 0.415 -2.076 1.425", "O -3.506 1.231 -1.947", "O -1.495 -0.410 -1.461", "H -1.222 0.835 0.509", "H 1.776 -1.176 -1.151", "H -0.755 0.888 -3.236", "H 2.309 1.334 -1.747", "H -2.574 -2.796 0.328", "H 0.626 -1.840 0.488", "H 0.549 1.590 1.445", "H 1.244 -1.058 2.383", "H -2.267 0.206 -1.646", "H 0.746 -2.980 1.549", "H 2.558 0.854 0.280", "H -3.241 2.153 -1.800", "H -3.782 1.200 -2.877", "H -1.368 -2.091 1.011", "H -1.792 -1.041 -0.732"], "saddle 6": ["O -0.129 1.526 1.032", "Si -1.189 1.187 -0.218", "O -2.376 2.239 -0.668", "O -1.130 -0.349 -0.829", "O -0.062 1.919 -1.400", "O -1.732 -1.677 2.402", "O 2.259 -1.103 -0.555", "P 1.764 -1.662 0.766", "O 1.593 -0.465 1.818", "O 0.267 -2.219 0.540", "O 2.562 -2.733 1.419", "O 0.603 -1.047 -2.743", "O -2.372 0.460 1.108", "O 2.279 1.346 -1.310", "H 0.538 2.203 0.840", "H -3.265 2.092 -0.314", "H -0.579 -0.504 -1.644", "H 1.104 1.650 -1.382", "H -1.420 -1.453 3.293", "H -0.945 -2.029 1.932", "H -0.376 2.075 -2.304", "H 0.975 0.259 1.540", "H -0.300 -1.599 0.004", "H 0.385 -1.924 -3.093", "H 1.266 -1.208 -2.028", "H -2.664 1.091 1.788", "H -2.099 -0.389 1.615", "H 2.720 1.920 -0.662", "H 2.323 0.393 -0.947"]}, "run_times": ["search by a learned potential (OrbMol-v2) plus a model of solvation (29 atoms): 803 s on 32 vCPUs (AMD EPYC).", "convergence of saddles, with the descents to their ends, by B3LYP-D4 in C-PCM water, in PySCF, 10 runs (29 atoms): 440 to 965 s each on 16 vCPUs (AMD EPYC, Intel Xeon).", "relaxation of the lowest candidates by B3LYP-D4 in C-PCM water, in PySCF, 6 runs (29 atoms): 391 to 502 s each on 16 vCPUs (AMD EPYC, Intel Xeon).", "vibrations by B3LYP-D4 in C-PCM water, in PySCF, 12 runs (29 atoms): 593 to 1,393 s each on 32 vCPUs (AMD EPYC, Intel Xeon).", "def2-TZVPD single points in PySCF, in four functionals in SMD water, and in ωB97M-V also in C-PCM and a vacuum, 15 runs (29 atoms): 646 to 1,155 s each on 8 vCPUs (AMD EPYC, Intel Xeon).", "search by a learned potential (OrbMol-v2) plus a model of solvation, 2 runs (3 to 9 atoms): 10 to 208 s each on 4 vCPUs (AMD EPYC).", "relaxation of the lowest candidates by B3LYP-D4 in C-PCM water, in PySCF, 2 runs (3 to 9 atoms): 17 to 57 s each on 4 vCPUs (AMD EPYC).", "vibrations by B3LYP-D4 in C-PCM water, in PySCF, 2 runs (3 to 9 atoms): 7 to 62 s each on 4 vCPUs (AMD EPYC).", "search by a learned potential (OrbMol-v2) plus a model of solvation, 2 runs (20 atoms): 369 to 636 s each on 16 vCPUs (AMD EPYC, Intel Xeon).", "relaxation of the lowest candidates by B3LYP-D4 in C-PCM water, in PySCF, 2 runs (20 atoms): 146 to 182 s each on 8 vCPUs (AMD EPYC).", "vibrations by B3LYP-D4 in C-PCM water, in PySCF, 2 runs (20 atoms): 343 to 352 s each on 16 vCPUs (AMD EPYC, Intel Xeon).", "def2-TZVPD single points in PySCF, in four functionals in SMD water, and in ωB97M-V also in C-PCM and a vacuum, 4 runs (3 to 20 atoms): 18 to 464 s each on 4 vCPUs (AMD EPYC, Intel Xeon)."]}